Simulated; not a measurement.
{"series": "Thermal ALD from IrCl3 and Si2H6", "what_changes": "the film or its face", "about": "These values are gathered from the members' own records, and the series may have further members that aren't given here. A pair of members is compared in the methods that have both. The methods disagree on it if two put it in opposite orders, each by more than any stated margin, and it's otherwise too close to tell if one is within that margin. Signs are counted likewise. A percentage is null where the mean size is within the margin. Agreement between methods doesn't show that they're right.", "quantities": [{"quantity": "the lowest temperature at which the film grows, limited or not, in K", "methods_and_checks": ["Our own mean-field simulations of thermal ALD on one face of the film, every 25 °C from 50 to 650 °C, with rate constants from plane-wave DFT: rev-vdW-DF2's structures and vibrations, and each functional's single points. Doses are 10 Pa of the precursor for 2 s and 100 Pa of each co-reactant for 10 s. optB88-vdW is close kin to rev-vdW-DF2, and RPBE has no dispersion, which can give a molecule a false barrier to landing. The model has only the film's own surface and buries free carbon only where a quantity says so, so it can miss the decomposition that ends a real window. It assumes that by-products never return, so that an uphill cycle can run, that a dose of Si or B limits itself, and that just one layer of a compound film can react in a cycle, and mixes freely. It also assumes that H and a co-reactant's own species don't crowd the precursor's, though in DFT's layers they do. Many windows rest on that, so a note gives rev-vdW-DF2's value with shared crowding where it differs. Each cycle has its own list of steps, whose choice can change a carbon-bearing precursor's growth hundreds of times, and decide whether there is any. A full layer can jam, since a step's products need their whole size in it, which can give a false lack of growth. Growth can be very sensitive to those sizes: making one residue 7% smaller cut one cycle's a hundredfold, and giving fragments that differ only in H their own sizes, in place of one, moved some onsets by over 200 K, in several functionals alike. Growth counts as the film's where it's near its composition, the precursor doesn't go on depositing with its residues, and no one foreign solid stays favoured, with over one atom a nm² of its foreign elements on the face, through all the doses (in unlimited growth, the precursor's) of the last cycle, or of most of the last ones where they swing. One usually is after some dose, so a real film may be impure. Growth doesn't count as self-limited where a longer dose of the precursor, or of a co-reactant with Al or Zn, was found to raise the deposit steeply, to several layers. All four functionals put every checked deposition from a halide, a carbonyl or RuO4 too far uphill, by about half of its enthalpy's mean size, so a lack of growth, or etching, may be false even where they agree. This model missed our pass mark against published processes (70% of each outcome right, and temperatures within 50 K, better than guessing their median and 75% in order). So did an earlier version, whose cases guided its changes. It ran at its own doses, on flat faces, and is fitted to no case, but wasn't built blind to any. Growth counted, self-limited or not, at any temperature that the paper tried, unless one foreign solid stayed favoured. The figures are rev-vdW-DF2's. Its new cases are too few for a pass. Of 6 processes that grew the metal, it grew it in 3, but all of those are just old cases with one more dose. In 6 that grew an oxide or a nitride, it grew no metal, but nothing else either. For 7 precursors, its temperatures of decomposition were a mean 219 K from the published ones (42% of the absolute temperature; +162 K with its sign), or 120 K (23%; +40 K) if their carbon can become graphite, against 85 K for guessing their median. Many of the published ones are only upper bounds, and one is disputed. On the old cases, which are no test of the changes, it grew the metal in 19 of the 24 that did (RPBE in 4, and rev-vdW-DF2 in 2 if every adsorbate crowds every other), and wrongly in 3 of the 11 that didn't. It was off by 78 K (16%; +58 K) in 18 lowest reported temperatures of growth, against 47 K for guessing, and by 267 K (50%; +255 K) in 8 of decomposition, or 126 K (24%; +37 K) with graphite, against 86 K. Temperatures outside 50 to 650 °C count as those ends, and without graphite 9 of the 15 precursors didn't decompose below 650 °C. Most of the processes that grew the metal burn the ligands of Ru, Rh or Ir, and none confirms the model's growth from a chloride, or of a silicide or an aluminide. The model also missed our pass mark on published processes for Co, Cu, Ni, Pt, W and four nitrides, with no silicide or aluminide among them. They were listed beforehand, but the model was then changed after runs on closely related cycles, and a few weren't calculated. In rev-vdW-DF2 it grew the metal in 13 of 15 that did (7 if every adsorbate crowds every other, and 4 in RPBE), though two of those were only a Cu precursor's own decomposition. The count stayed at 13 until more of nitrogen's steps were added, which made it 14, but that came after these results had been seen, so the gain is no test. It grew the metal in just 2 of 12 more that had been set aside as poorer tests. It grew a conducting nitride in 2 of 10 that did, and only from 450 °C. Of 28 that gave an oxide, another nitride or nothing, it wrongly grew the conductor in 11 (4 with that crowding), and nothing in 14. With O₂ or O₃ as the only co-reactant, all 12 processes of Co, Cu, Ni and W really gave oxides, but it gave the metal in 7. It was off by a mean 122 K (23% of the absolute temperature; +89 K with its sign) in 11 lowest reported temperatures of growth, most of all on the nitrides, against 79 K for guessing their median. In 11 temperatures of decomposition, many only bounds and none on Cu or Ni, it was off by 264 K (51%; +264 K), or 135 K (26%; +84 K) with graphite, against 66 K. Those figures count as 650 °C the 2 that didn't grow below that, and the 7 that didn't decompose (1 with graphite)."], "members": [{"member": "Ir(111)", "note": "With shared crowding, 548 K. The cycles already deposit from 373 K in rev-vdW-DF2 (solid Ir4Si5), 373 K in r²SCAN+rVV10 (solid Ir3Si4), 373 K in optB88-vdW (solid Ir4Si5) and 473 K in RPBE (solid Ir3Si4), and only the favouring of that solid keeps this from counting. How much of it would form wasn't calculated. At 225 °C rev-vdW-DF2 favours solid Ir3Si4 after Si2H6, by 1.05 eV an atom. The model keeps such atoms on top, for another dose to remove, so a real film may be less pure, or that solid. In rev-vdW-DF2, if it is as volatile as IrI3, IrCl3's dose is over 10,000 times its vapour pressure at 50 to 600 °C, so it would probably just condense there. The model doesn't let it, so any growth there may be false.", "rev-vdW-DF2": 448.0, "r²SCAN+rVV10": 498.0, "optB88-vdW": 448.0, "RPBE": 573.0}, {"member": "IrSi(011)", "note": "None up to 923 K in optB88-vdW and RPBE. With shared crowding, none. Any metal from the precursor by itself grows at this compound face's rates, though it would soon cover the face, so such growth may be false. In rev-vdW-DF2, if it is as volatile as IrI3, IrCl3's dose is over 10,000 times its vapour pressure at 50 to 600 °C, so it would probably just condense there. The model doesn't let it, so any growth there may be false. In rev-vdW-DF2 at 150 to 300 °C a dose converts or removes nearly all of the main solid in the one layer within reach, so with a deeper reach it might go on. Near or below the simulated amounts of Cl*, DFT's layers rebuild the face or react, so their saturation is unsure, and a real face may go on reacting.", "rev-vdW-DF2": 348.0, "r²SCAN+rVV10": 398.0}], "agreement": {"margin": 25.0, "all methods but RPBE": {"on_each_member's_sign": {"agree": 2, "disagree": 0}, "on_each_pair's_order": {"agree": 1, "disagree": 0}}, "all methods": {"on_each_member's_sign": {"agree": 2, "disagree": 0}, "on_each_pair's_order": {"agree": 1, "disagree": 0}}, "r²SCAN+rVV10 against rev-vdW-DF2": {"on_each_member's_sign": {"agree": 2, "disagree": 0}, "on_each_pair's_order": {"agree": 1, "disagree": 0}, "mean_absolute_difference_as_percent_of_the_mean_size": 12.6, "mean_absolute_difference_in_changes_between_members_as_percent_of_their_mean_size": 0.0}}}, {"quantity": "the lowest temperature at which the precursor by itself goes on depositing its metal, or a carbide, nitride, oxide or phosphide of it, in K", "methods_and_checks": ["Our own mean-field simulations of thermal ALD on one face of the film, every 25 °C from 50 to 650 °C, with rate constants from plane-wave DFT: rev-vdW-DF2's structures and vibrations, and each functional's single points. Doses are 10 Pa of the precursor for 2 s and 100 Pa of each co-reactant for 10 s. optB88-vdW is close kin to rev-vdW-DF2, and RPBE has no dispersion, which can give a molecule a false barrier to landing. The model has only the film's own surface and buries free carbon only where a quantity says so, so it can miss the decomposition that ends a real window. It assumes that by-products never return, so that an uphill cycle can run, that a dose of Si or B limits itself, and that just one layer of a compound film can react in a cycle, and mixes freely. It also assumes that H and a co-reactant's own species don't crowd the precursor's, though in DFT's layers they do. Many windows rest on that, so a note gives rev-vdW-DF2's value with shared crowding where it differs. Each cycle has its own list of steps, whose choice can change a carbon-bearing precursor's growth hundreds of times, and decide whether there is any. A full layer can jam, since a step's products need their whole size in it, which can give a false lack of growth. Growth can be very sensitive to those sizes: making one residue 7% smaller cut one cycle's a hundredfold, and giving fragments that differ only in H their own sizes, in place of one, moved some onsets by over 200 K, in several functionals alike. Growth counts as the film's where it's near its composition, the precursor doesn't go on depositing with its residues, and no one foreign solid stays favoured, with over one atom a nm² of its foreign elements on the face, through all the doses (in unlimited growth, the precursor's) of the last cycle, or of most of the last ones where they swing. One usually is after some dose, so a real film may be impure. Growth doesn't count as self-limited where a longer dose of the precursor, or of a co-reactant with Al or Zn, was found to raise the deposit steeply, to several layers. All four functionals put every checked deposition from a halide, a carbonyl or RuO4 too far uphill, by about half of its enthalpy's mean size, so a lack of growth, or etching, may be false even where they agree. This model missed our pass mark against published processes (70% of each outcome right, and temperatures within 50 K, better than guessing their median and 75% in order). So did an earlier version, whose cases guided its changes. It ran at its own doses, on flat faces, and is fitted to no case, but wasn't built blind to any. Growth counted, self-limited or not, at any temperature that the paper tried, unless one foreign solid stayed favoured. The figures are rev-vdW-DF2's. Its new cases are too few for a pass. Of 6 processes that grew the metal, it grew it in 3, but all of those are just old cases with one more dose. In 6 that grew an oxide or a nitride, it grew no metal, but nothing else either. For 7 precursors, its temperatures of decomposition were a mean 219 K from the published ones (42% of the absolute temperature; +162 K with its sign), or 120 K (23%; +40 K) if their carbon can become graphite, against 85 K for guessing their median. Many of the published ones are only upper bounds, and one is disputed. On the old cases, which are no test of the changes, it grew the metal in 19 of the 24 that did (RPBE in 4, and rev-vdW-DF2 in 2 if every adsorbate crowds every other), and wrongly in 3 of the 11 that didn't. It was off by 78 K (16%; +58 K) in 18 lowest reported temperatures of growth, against 47 K for guessing, and by 267 K (50%; +255 K) in 8 of decomposition, or 126 K (24%; +37 K) with graphite, against 86 K. Temperatures outside 50 to 650 °C count as those ends, and without graphite 9 of the 15 precursors didn't decompose below 650 °C. Most of the processes that grew the metal burn the ligands of Ru, Rh or Ir, and none confirms the model's growth from a chloride, or of a silicide or an aluminide. The model also missed our pass mark on published processes for Co, Cu, Ni, Pt, W and four nitrides, with no silicide or aluminide among them. They were listed beforehand, but the model was then changed after runs on closely related cycles, and a few weren't calculated. In rev-vdW-DF2 it grew the metal in 13 of 15 that did (7 if every adsorbate crowds every other, and 4 in RPBE), though two of those were only a Cu precursor's own decomposition. The count stayed at 13 until more of nitrogen's steps were added, which made it 14, but that came after these results had been seen, so the gain is no test. It grew the metal in just 2 of 12 more that had been set aside as poorer tests. It grew a conducting nitride in 2 of 10 that did, and only from 450 °C. Of 28 that gave an oxide, another nitride or nothing, it wrongly grew the conductor in 11 (4 with that crowding), and nothing in 14. With O₂ or O₃ as the only co-reactant, all 12 processes of Co, Cu, Ni and W really gave oxides, but it gave the metal in 7. It was off by a mean 122 K (23% of the absolute temperature; +89 K with its sign) in 11 lowest reported temperatures of growth, most of all on the nitrides, against 79 K for guessing their median. In 11 temperatures of decomposition, many only bounds and none on Cu or Ni, it was off by 264 K (51%; +264 K), or 135 K (26%; +84 K) with graphite, against 66 K. Those figures count as 650 °C the 2 that didn't grow below that, and the 7 that didn't decompose (1 with graphite)."], "members": [{"member": "Ir(111)", "note": "In rev-vdW-DF2, if it is as volatile as IrI3, IrCl3's dose is over 10,000 times its vapour pressure at 50 to 600 °C, so it would probably just condense there. The model doesn't let it, so any growth there may be false.", "rev-vdW-DF2": 498.0, "r²SCAN+rVV10": 548.0, "optB88-vdW": 498.0, "RPBE": 498.0}, {"member": "IrSi(011)", "note": "Any metal from the precursor by itself grows at this compound face's rates, though it would soon cover the face, so such growth may be false. In rev-vdW-DF2, if it is as volatile as IrI3, IrCl3's dose is over 10,000 times its vapour pressure at 50 to 600 °C, so it would probably just condense there. The model doesn't let it, so any growth there may be false. Near or below the simulated amounts of Cl*, DFT's layers rebuild the face or react, so their saturation is unsure, and a real face may go on reacting.", "rev-vdW-DF2": 448.0, "r²SCAN+rVV10": 473.0, "optB88-vdW": 473.0, "RPBE": 373.0}], "agreement": {"margin": 25.0, "all methods but RPBE": {"on_each_member's_sign": {"agree": 2, "disagree": 0}, "on_each_pair's_order": {"agree": 0, "disagree": 0, "too_close_to_tell": 1}}, "all methods": {"on_each_member's_sign": {"agree": 2, "disagree": 0}, "on_each_pair's_order": {"agree": 0, "disagree": 0, "too_close_to_tell": 1}}, "r²SCAN+rVV10 against rev-vdW-DF2": {"on_each_member's_sign": {"agree": 2, "disagree": 0}, "on_each_pair's_order": {"agree": 1, "disagree": 0}, "mean_difference": 37.5, "mean_absolute_difference_as_percent_of_the_mean_size": 7.9}, "optB88-vdW against rev-vdW-DF2": {"on_each_member's_sign": {"agree": 2, "disagree": 0}, "on_each_pair's_order": {"agree": 0, "disagree": 0, "too_close_to_tell": 1}, "mean_difference": 12.5, "mean_absolute_difference_as_percent_of_the_mean_size": 2.6}, "RPBE against rev-vdW-DF2": {"on_each_member's_sign": {"agree": 2, "disagree": 0}, "on_each_pair's_order": {"agree": 1, "disagree": 0}, "mean_difference": -37.5, "mean_absolute_difference_as_percent_of_the_mean_size": 7.9, "mean_absolute_difference_in_changes_between_members_as_percent_of_their_mean_size": 150.0}}}, {"quantity": "the width of the film's window of self-limited growth up to 400 °C, in K (25 for each temperature in it)", "methods_and_checks": ["Our own mean-field simulations of thermal ALD on one face of the film, every 25 °C from 50 to 650 °C, with rate constants from plane-wave DFT: rev-vdW-DF2's structures and vibrations, and each functional's single points. Doses are 10 Pa of the precursor for 2 s and 100 Pa of each co-reactant for 10 s. optB88-vdW is close kin to rev-vdW-DF2, and RPBE has no dispersion, which can give a molecule a false barrier to landing. The model has only the film's own surface and buries free carbon only where a quantity says so, so it can miss the decomposition that ends a real window. It assumes that by-products never return, so that an uphill cycle can run, that a dose of Si or B limits itself, and that just one layer of a compound film can react in a cycle, and mixes freely. It also assumes that H and a co-reactant's own species don't crowd the precursor's, though in DFT's layers they do. Many windows rest on that, so a note gives rev-vdW-DF2's value with shared crowding where it differs. Each cycle has its own list of steps, whose choice can change a carbon-bearing precursor's growth hundreds of times, and decide whether there is any. A full layer can jam, since a step's products need their whole size in it, which can give a false lack of growth. Growth can be very sensitive to those sizes: making one residue 7% smaller cut one cycle's a hundredfold, and giving fragments that differ only in H their own sizes, in place of one, moved some onsets by over 200 K, in several functionals alike. Growth counts as the film's where it's near its composition, the precursor doesn't go on depositing with its residues, and no one foreign solid stays favoured, with over one atom a nm² of its foreign elements on the face, through all the doses (in unlimited growth, the precursor's) of the last cycle, or of most of the last ones where they swing. One usually is after some dose, so a real film may be impure. Growth doesn't count as self-limited where a longer dose of the precursor, or of a co-reactant with Al or Zn, was found to raise the deposit steeply, to several layers. All four functionals put every checked deposition from a halide, a carbonyl or RuO4 too far uphill, by about half of its enthalpy's mean size, so a lack of growth, or etching, may be false even where they agree. This model missed our pass mark against published processes (70% of each outcome right, and temperatures within 50 K, better than guessing their median and 75% in order). So did an earlier version, whose cases guided its changes. It ran at its own doses, on flat faces, and is fitted to no case, but wasn't built blind to any. Growth counted, self-limited or not, at any temperature that the paper tried, unless one foreign solid stayed favoured. The figures are rev-vdW-DF2's. Its new cases are too few for a pass. Of 6 processes that grew the metal, it grew it in 3, but all of those are just old cases with one more dose. In 6 that grew an oxide or a nitride, it grew no metal, but nothing else either. For 7 precursors, its temperatures of decomposition were a mean 219 K from the published ones (42% of the absolute temperature; +162 K with its sign), or 120 K (23%; +40 K) if their carbon can become graphite, against 85 K for guessing their median. Many of the published ones are only upper bounds, and one is disputed. On the old cases, which are no test of the changes, it grew the metal in 19 of the 24 that did (RPBE in 4, and rev-vdW-DF2 in 2 if every adsorbate crowds every other), and wrongly in 3 of the 11 that didn't. It was off by 78 K (16%; +58 K) in 18 lowest reported temperatures of growth, against 47 K for guessing, and by 267 K (50%; +255 K) in 8 of decomposition, or 126 K (24%; +37 K) with graphite, against 86 K. Temperatures outside 50 to 650 °C count as those ends, and without graphite 9 of the 15 precursors didn't decompose below 650 °C. Most of the processes that grew the metal burn the ligands of Ru, Rh or Ir, and none confirms the model's growth from a chloride, or of a silicide or an aluminide. The model also missed our pass mark on published processes for Co, Cu, Ni, Pt, W and four nitrides, with no silicide or aluminide among them. They were listed beforehand, but the model was then changed after runs on closely related cycles, and a few weren't calculated. In rev-vdW-DF2 it grew the metal in 13 of 15 that did (7 if every adsorbate crowds every other, and 4 in RPBE), though two of those were only a Cu precursor's own decomposition. The count stayed at 13 until more of nitrogen's steps were added, which made it 14, but that came after these results had been seen, so the gain is no test. It grew the metal in just 2 of 12 more that had been set aside as poorer tests. It grew a conducting nitride in 2 of 10 that did, and only from 450 °C. Of 28 that gave an oxide, another nitride or nothing, it wrongly grew the conductor in 11 (4 with that crowding), and nothing in 14. With O₂ or O₃ as the only co-reactant, all 12 processes of Co, Cu, Ni and W really gave oxides, but it gave the metal in 7. It was off by a mean 122 K (23% of the absolute temperature; +89 K with its sign) in 11 lowest reported temperatures of growth, most of all on the nitrides, against 79 K for guessing their median. In 11 temperatures of decomposition, many only bounds and none on Cu or Ni, it was off by 264 K (51%; +264 K), or 135 K (26%; +84 K) with graphite, against 66 K. Those figures count as 650 °C the 2 that didn't grow below that, and the 7 that didn't decompose (1 with graphite)."], "members": [{"member": "Ir(111)", "note": "With shared crowding, 0 K. At 225 °C rev-vdW-DF2 favours solid Ir3Si4 after Si2H6, by 1.05 eV an atom. The model keeps such atoms on top, for another dose to remove, so a real film may be less pure, or that solid. In rev-vdW-DF2, if it is as volatile as IrI3, IrCl3's dose is over 10,000 times its vapour pressure at 50 to 600 °C, so it would probably just condense there. The model doesn't let it, so any growth there may be false.", "rev-vdW-DF2": 100.0, "optB88-vdW": 100.0, "RPBE": 0.0}, {"member": "IrSi(011)", "note": "With shared crowding, 0 K. Any metal from the precursor by itself grows at this compound face's rates, though it would soon cover the face, so such growth may be false. In rev-vdW-DF2, if it is as volatile as IrI3, IrCl3's dose is over 10,000 times its vapour pressure at 50 to 600 °C, so it would probably just condense there. The model doesn't let it, so any growth there may be false. In rev-vdW-DF2 at 150 to 300 °C a dose converts or removes nearly all of the main solid in the one layer within reach, so with a deeper reach it might go on. Near or below the simulated amounts of Cl*, DFT's layers rebuild the face or react, so their saturation is unsure, and a real face may go on reacting.", "optB88-vdW": 0.0, "RPBE": 0.0}]}]}